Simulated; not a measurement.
{"formula": "Nb2BeB", "space_group": "Amm2", "property": "plasma frequency and Fermi velocity", "method": {"name": "r²SCAN", "program": "The DFT code and BoltzTraP2 26.3.1", "known_error": "In our tests on 28 metals, its plasma frequencies missed the measured ones by 13% in the median and were mostly too high, most of all in the magnets Fe and FeSn, at 1.7 and 2.6 times the measured."}, "notes": ["BoltzTraP2 interpolated the bands from 650 irreducible k-points. The sums over the Fermi surface are at 300 K, without spin–orbit coupling. The plasma frequency is Drude's, unscreened. All electrons are taken to have one mean free path λ, which isn't calculated. Correlations that make electrons heavier are left out."], "values": {"plasma_frequency_eV": 4.65, "rms_fermi_velocity_1e5_m_per_s": 5.0, "resistivity_times_mean_free_path_1e-16_ohm_m2": 12.0, "lowest_plasma_frequency_eV": 3.82, "highest_plasma_frequency_eV": 5.84, "resistivity_times_mean_free_path_along_best_axis_1e-16_ohm_m2": 7.81, "resistivity_times_mean_free_path_along_worst_axis_1e-16_ohm_m2": 17.1}, "structure": {"cell": {"a": 3.284, "b": 3.334, "c": 8.943}, "sites": [["Nb", "2a", 0, 0, 0], ["Nb", "2b", 0.5, 0, 0.2922], ["Be", "2a", 0, 0, 0.7064], ["B", "2b", 0.5, 0, 0.5796]], "relaxed_in": "r²SCAN", "starting_structure": "a guess, made by putting other elements into another crystal's structure, and relaxing or resizing it with learned potentials"}, "ground_state": {"method": "r²SCAN", "program": "dft", "energy_above_hull_meV_per_atom": 0, "magnetic_order": "none"}, "notes_on_the_results": {"notes": ["The plasma frequency is 5.84 eV along a, 4.03 along b and 3.82 along c, with a root mean square of 4.65. On their own k-mesh, these sums have 0.41 states per eV and atom at the Fermi level.", "The resistivity times λ is 7.81 × 10⁻¹⁶ Ω m² along a, 15.9 along b and 17.1 along c, with a harmonic mean of 12.0."]}, "run_times": {"this_property": ["r²SCAN single point with band energies, 3 runs (4 atoms, 864 k-points): from 6 s (bands at 268 k-points) to 14 s (bands at 320 k-points) on 4 vCPUs, summing to 29 s.", "BoltzTraP2, band interpolation and Boltzmann transport, 2 runs (4 atoms, 4 bands): 5 s (268 irreducible k-points) and 6 s (650 irreducible k-points) on 4 vCPUs (AMD EPYC).", "Together these used 2.7 vCPU-minutes."]}}